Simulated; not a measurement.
{"property": "segregation of a dopant, solute or vacancy to a planar fault", "host": "InN", "host_structure": "wurtzite", "fault": "inversion domain boundary of the type IDB* on (1 0 -1 0)", "guest": "Ti on a site of In, at a charge of +1", "series": ["Guests on sites of In at the inversion domain boundary of the type IDB* on (1 0 -1 0) in wurtzite InN"], "definition": "A segregation energy is that of the cell with the guest at a site, less that with it at the reference, 8.2 Å from the fault's middle. A negative one means that the fault binds the guest. The two elements change places across the boundary, and one side is shifted by c/2, so that as built no like atoms bond. The cell has a uniform background of opposite charge, and no free carriers. The record is for this charge alone, which needn't be the stable one.", "method": "r²SCAN, with plane waves and PAW, in a fixed periodic cell of 288 sites, in which the faults lie 18 Å apart and the guest 10.6 Å from its images. The learned potential PET-MAD, which knows no charge, relaxed 24 starts, with the guest or its neighbours pushed off each site. r²SCAN relaxed every atom, from each ideal site, shaken and without symmetry. The plane waves faded out smoothly about a cutoff of 510 eV, with Gaussian smearing of 0.01 eV, and energies are taken to zero width. The k-mesh was 2×2×1, shifted off Γ. The DFT code's search for lower electronic states ran on each final structure, and included magnetic ones. HSE06 and PBEsol repeated the main sites as single points on r²SCAN's structures, at 480 and 480 eV. The structures were scaled by 0.998 for PBEsol, which brings the pure host to that functional's own volume. There is no spin–orbit coupling, and no vibration or temperature. Neighbours are listed out to 2.64 Å, or to 1.22 times the nearest one's distance if that is more.", "known_errors": "No segregation energy has been checked against a measurement. Wider or longer cells moved ten guests' energies by 0.003 eV (3%) on average, and at most by 0.019. A search with about three times the starts, and harder shakes, changed one of 32 cases drawn at random by over 0.01 eV: an interstitial H, by 0.08. None of those guests had a lone pair.", "segregation_energy_on_the_site_nearest_the_fault's_middle_eV": {"r2SCAN": -0.048, "HSE06": -0.061, "PBEsol": -0.05}, "agreement": "The methods agree on the sign. They span 0.013, or 25% of their mean size.", "lowest_site_near_the_fault": {"height_ang": -2.07, "segregation_energy_eV": {"r2SCAN": -0.171, "HSE06": -0.173, "PBEsol": -0.168}}, "sites": [{"height_ang": -1.08, "segregation_energy_eV": {"r2SCAN": -0.048, "HSE06": -0.061, "PBEsol": -0.05}, "r2SCAN": {"without_the_guest": {"neighbours_ang": "2 N at 2.145, 1 N at 2.161, 1 N at 2.207", "bader_charge_e": 1.55}, "neighbours_ang": "2 N at 1.948, 2 N at 1.964", "move_off_the_site_ang": 0.09, "bader_charge_e": 2.04, "gap_on_a_mesh_that_misses_the_band_edges_eV": 1.11}}, {"height_ang": -2.07, "segregation_energy_eV": {"r2SCAN": -0.171, "HSE06": -0.173, "PBEsol": -0.168}, "r2SCAN": {"without_the_guest": {"neighbours_ang": "2 N at 2.141, 2 N at 2.167", "bader_charge_e": 1.56}, "neighbours_ang": "2 N at 1.947, 1 N at 1.958, 1 N at 1.966", "move_off_the_site_ang": 0.01, "bader_charge_e": 2.05, "gap_on_a_mesh_that_misses_the_band_edges_eV": 1.1}}, {"height_ang": -4.13, "segregation_energy_eV": {"r2SCAN": 0.01}, "r2SCAN": {"without_the_guest": {"neighbours_ang": "2 N at 2.159, 2 N at 2.167", "bader_charge_e": 1.55}, "neighbours_ang": "1 N at 1.948, 3 N at 1.962", "move_off_the_site_ang": 0.02, "bader_charge_e": 2.05, "gap_on_a_mesh_that_misses_the_band_edges_eV": 1.11}}, {"height_ang": -5.15, "segregation_energy_eV": {"r2SCAN": -0.012}, "r2SCAN": {"without_the_guest": {"neighbours_ang": "3 N at 2.161, 1 N at 2.171", "bader_charge_e": 1.55}, "neighbours_ang": "2 N at 1.956, 2 N at 1.962", "move_off_the_site_ang": 0.01, "bader_charge_e": 2.05, "gap_on_a_mesh_that_misses_the_band_edges_eV": 1.11}}, {"height_ang": -7.2, "segregation_energy_eV": {"r2SCAN": 0.005}, "r2SCAN": {"without_the_guest": {"neighbours_ang": "3 N at 2.162, 1 N at 2.170", "bader_charge_e": 1.55}, "neighbours_ang": "1 N at 1.952, 1 N at 1.957, 2 N at 1.963", "move_off_the_site_ang": 0.02, "bader_charge_e": 2.05, "gap_on_a_mesh_that_misses_the_band_edges_eV": 1.13}}, {"height_ang": -8.22, "role": "the reference", "stands_at_eV": 0.0, "r2SCAN": {"without_the_guest": {"neighbours_ang": "3 N at 2.161, 1 N at 2.171", "bader_charge_e": 1.55}, "neighbours_ang": "2 N at 1.954, 2 N at 1.963", "move_off_the_site_ang": 0.02, "bader_charge_e": 2.05, "gap_on_a_mesh_that_misses_the_band_edges_eV": 1.13}}], "clean_fault_r2SCAN": {"energy_mJ_per_m2": 209, "expansion_along_the_normal_ang": 0.058, "volume_for_each_site_ang3": 15.64}, "perfect_crystal_r2SCAN": {"space_group": "P6_3mc (186)", "unstrained_cell_to_which_the_indices_refer": {"a_ang": 3.548, "b_ang": 3.548, "c_ang": 5.722, "alpha": 90.0, "beta": 90.0, "gamma": 120.0}, "bulk_modulus_at_fixed_shape_and_sites_GPa": 140, "unstrained_gap_eV": 0.08}, "structures_r2SCAN": {"about": "The atoms are those nearest the guest, in Å from it, with z along the fault's normal.", "cell_ang": [[10.643, 0.0, 0.0], [0.0, 11.444, 0.0], [0.0, 0.0, 36.984]], "at_a_height_of_-1.08_ang": ["Ti 0.000 0.000 0.000", "N 0.000 0.180 1.938", "N 0.000 -1.947 -0.096", "N -1.613 0.662 -0.904", "N 1.613 0.662 -0.904", "In 0.000 -2.086 2.104", "In -1.792 -2.789 -1.030", "In 1.792 -2.789 -1.030", "In -1.748 2.882 -0.974", "In 1.747 2.882 -0.974", "In -1.750 0.040 -3.048", "In 1.750 0.040 -3.048", "In 3.539 0.086 -0.019", "In -3.538 0.086 -0.019", "N 0.000 3.609 0.000", "In -1.775 0.768 3.099", "In 1.776 0.768 3.099"], "at_the_reference": ["Ti 0.000 0.000 0.000", "N 0.000 -1.953 0.000", "N 0.000 0.630 -1.852", "N 1.616 0.629 0.921", "N -1.616 0.629 0.921", "In 1.771 -2.823 1.018", "In -1.771 -2.823 1.018", "In 0.000 -2.825 -2.045", "In 1.756 2.852 1.010", "In -1.756 2.852 1.010", "In 0.000 2.853 -2.027", "In 1.775 0.005 -3.039", "In -1.775 0.005 -3.039", "In 1.750 0.008 3.057", "In -1.750 0.008 3.057", "In 3.538 0.006 -0.010", "In -3.538 0.006 -0.010", "N 0.000 3.572 0.000"]}, "run_times": ["r²SCAN relaxation of the perfect crystal, in the DFT code (4 atoms): 14 s on 8 vCPUs (AMD EPYC).", "a search of a boundary's structures on the learned potential PET-MAD (48 atoms): 53 s on 16 vCPUs (AMD EPYC).", "r²SCAN relaxation of a fault, with single points of it and of the perfect crystal, in the DFT code (48 atoms): 321 s on 16 vCPUs (AMD EPYC).", "a search of a guest's sites and forms on the learned potential PET-MAD (288 atoms): 114 s on 16 vCPUs (Intel Xeon).", "r²SCAN runs of the wide cell without a guest, in the DFT code, 2 runs (288 atoms): 24 to 540 s each on 16 vCPUs (AMD EPYC, Intel Xeon).", "r²SCAN relaxation and single point of a guest at one site, in the DFT code, 5 runs (288 atoms): 39 to 41 s each on one H100.", "r²SCAN relaxation and single point of a guest at one site, in the DFT code (288 atoms): 1,737 s on 16 vCPUs (Intel Xeon).", "HSE06 single points on r²SCAN's structures, in the DFT code (288 atoms): 165 s on one H100.", "PBEsol search for the perfect crystal's volume, in the DFT code (4 atoms): 5 s on 8 vCPUs (AMD EPYC).", "PBEsol single points on r²SCAN's structures, in the DFT code, 2 runs (288 atoms): 22 s each on one H100.", "PBEsol single points on r²SCAN's structures, in the DFT code (288 atoms): 1,593 s on 16 vCPUs (Intel Xeon Platinum 8488C)."]}